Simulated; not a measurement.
{"material": "F-43m AlSb(110) on F-43m ScAuSn(110)", "family": "junctions of semiconductors and insulators", "design": {"substrate": "ScAuSn", "film": "AlSb", "fit": 1}, "method": "One abrupt interface between two stoichiometric slabs in vacuum, at 0 K, with the film strained to the substrate. Indices are on the axes of each space group's standard setting. Each crystal was relaxed beforehand in r²SCAN+rVV10 in VASP. The learned potential PET-MAD ranked its faces and endings, and with D3 chose the arrangement, and but for magnetic metals and some other magnets set the film's thinning and inner displacements and each slab's far face, which DFT holds as they are. r²SCAN+rVV10 in our DFT code (PAW, 480 eV, dipole correction) relaxed up to 6 Å on each side of the interface, and the same atoms of each slab alone, for up to three pairs of endings. The values are those of the pair with the highest work of separation less the cost of its two cuts, which is the potential's less what the bare slabs gain in DFT. Band edges are those of the unstrained bulk crystals in HSE06, plus any spin–orbit shift from r²SCAN in VASP, lined up by the atoms' potentials in each slab's middle, and followed to the interface along any field there.", "check_against_measurements": {"summary": "The valence offsets were compared with published measurements on 103 pairs, whatever face was measured, and the conduction offsets on 40, many of them derived from measured gaps. They were 0.91 and 0.93 eV off (root mean square). Half of the valence offsets were within 0.38 eV, but 19 missed by over 1 eV, and the worst by 3.9 eV. Sorted afterwards, those with a face that is said to be made neutral by a partly filled plane, or with a warning of a field, did no better than predicting no change, and those with a gap of over 6 eV were about 1.2 eV off. The work and the dipole are unchecked. About a fifth of the library was added after this comparison: most of its magnets, ordered alloys and semimetals, every crystal of over 24 atoms, and those with Pr, Nd or a noble gas.", "properties": {"valence offset": {"bar": "missed, with a mean error in a change of 0.92 eV, against a bar of 0.35 and 1.76 for predicting no change", "least_change_taken_as_resolved": "0.95 eV"}, "conduction offset": {"bar": "missed, with a mean error in a change of 0.70 eV, against a bar of 0.35 and 1.42 for predicting no change", "least_change_taken_as_resolved": "0.95 eV"}}}, "known_limit": "Our DFT code often warns that a k-mesh, which is shifted off Γ, lacks the crystal's symmetry. For 107 bulk crystals with that warning, the HSE06 gaps were within 0.1 eV of VASP's. Its effect on the slabs is untested.", "warnings": ["Nothing tests how far the two crystals would react in time, or whether this interface could be grown. Other faces, endings or oxygen contents can give very different values."], "substrate": {"formula": "ScAuSn", "space_group": "F-43m", "lattice_lengths_A": [6.45, 6.45, 6.45], "face": "(110)", "cells_in_the_ending": 1, "outer_planes_before_relaxing": "ScAuSn, ScAuSn at 2.3 Å", "on_the_relaxed_bare_face": "each element's outermost atom lies at a depth of 0.0 Å for Sn, 0.3 Å for Sc and 0.3 Å for Au", "hse06_gap_eV": 0.16, "r2scan_rvv10_gap_without_spin_orbit_coupling_eV": 0.22, "spin_orbit_coupling_included": true, "bare_ionisation_energy_eV": 4.16, "bare_electron_affinity_eV": 4.01}, "film": {"formula": "AlSb", "space_group": "F-43m", "lattice_lengths_A": [6.165, 6.165, 6.165], "face": "(110)", "cells_in_the_ending": 1, "outer_planes_before_relaxing": "AlSb, AlSb at 2.2 Å", "on_the_relaxed_bare_face": "each element's outermost atom lies at a depth of 0.0 Å for Sb and 0.8 Å for Al", "note": "The lattice lengths are the unstrained crystal's, and the bare levels the strained film's.", "hse06_gap_eV": 1.55, "r2scan_rvv10_gap_without_spin_orbit_coupling_eV": 1.45, "spin_orbit_coupling_included": true, "bare_ionisation_energy_eV": 5.27, "bare_electron_affinity_eV": 3.72}, "fit": "1 cell of AlSb(110) on 1 of ScAuSn(110), with [1-10] along [1-10], in 29.4 Å² and 52 atoms; the film is strained by +4.6% and +4.6% in the plane and −2.5% along its normal", "values": {"valence_offset_eV": -1.22, "conduction_offset_eV": 0.17, "work_of_separation_J_per_m2": 1.94, "shortest_distance_across_A": 2.71, "interface_dipole_eV": -0.11, "alignment": "straddling (type I), with the lower conduction edge in ScAuSn and the higher valence edge in ScAuSn"}, "standard_errors": {}, "definitions": {"valence_offset_eV": "The film's valence edge less the substrate's.", "conduction_offset_eV": "The film's conduction edge less the substrate's.", "work_of_separation_J_per_m2": "The energy to part the interface into two relaxed slabs, with the film still strained.", "shortest_distance_across_A": "The shortest distance between an atom of the substrate and one of the film.", "interface_dipole_eV": "How far joining raises the film's levels against the substrate's, from where a common vacuum level puts them."}, "search": ["the learned potential PET-MAD, with D3's dispersion, relaxed 32 placings, and has a work of separation of 1.95 J/m² for this one", "ScAuSn ends, before relaxing and in one cell of its face, in ScAuSn, ScAuSn at 2.3 Å", "AlSb ends, before relaxing and in one cell of its face, in AlSb, AlSb at 2.2 Å"], "other_endings": [], "bonding": "shortest distance across 2.71 Å (Al–Sn, the film's atom first); contacts within 1.17 times their covalent radii and 0.7 Å of both atoms' shortest: Al–Sn 3.4 per nm² at 2.71 Å, Sb–Au 3.4 per nm² at 2.83 Å, Al–Sc 3.4 per nm² at 2.93 Å, Sb–Sc 6.8 per nm² at 3.20 Å", "structure": {"cell_A": [[4.561, 0.0, 0.0], [0.0, 6.45, 0.0], [0.0, 0.0, 57.6]], "symbols": "Sc Au Sn Sc Au Sn Sc Au Sn Sc Au Sn Sc Au Sn Sc Au Sn Sc Au Sn Sc Au Sn Sc Au Sn Sc Au Sn Al Sb Al Sb Al Sb Al Sb Al Sb Al Sb Al Sb Al Sb Al Sb Al Sb Al Sb", "substrate_atoms": 30, "positions_from_the_learned_potential_A": [[2.28, 3.28, 6.97], [4.56, 4.96, 6.92], [2.28, 0.13, 6.64], [0.0, 0.0, 9.14], [2.28, 1.58, 9.16], [4.56, 3.2, 9.15], [2.28, 3.22, 11.43], [0.0, 4.84, 11.43], [2.28, 0.0, 11.43], [4.56, 0.0, 13.71], [2.28, 1.61, 13.71], [0.0, 3.22, 13.71], [2.28, 3.22, 15.99], [4.56, 4.84, 15.99], [2.28, 0.0, 15.99], [0.0, 0.0, 18.28], [2.28, 1.61, 18.28], [4.56, 3.22, 18.28], [2.28, 3.22, 20.56], [0.0, 4.84, 20.56], [2.28, 0.0, 20.56], [0.0, 0.0, 22.84], [2.28, 1.61, 22.84], [0.0, 3.22, 22.84], [2.28, 3.21, 25.14], [0.0, 4.82, 25.1], [2.28, 6.42, 25.09], [0.0, 6.44, 27.36], [2.28, 1.61, 27.35], [0.0, 3.19, 27.39], [4.55, 5.19, 50.22], [2.27, 6.42, 50.96], [2.28, 1.49, 48.75], [4.56, 3.03, 48.68], [4.56, 4.76, 46.57], [2.28, 6.32, 46.57], [2.27, 1.53, 44.45], [4.55, 3.09, 44.45], [4.55, 4.75, 42.32], [2.27, 6.31, 42.32], [2.27, 1.53, 40.2], [4.55, 3.09, 40.2], [4.55, 4.75, 38.07], [2.27, 6.31, 38.07], [2.27, 1.53, 35.94], [4.55, 3.09, 35.95], [4.55, 4.76, 33.85], [2.28, 6.31, 33.82], [2.27, 1.52, 31.71], [4.56, 3.05, 31.75], [4.55, 4.67, 29.65], [2.28, 6.35, 29.58]], "relaxed_positions_A": [[2.28, 3.28, 6.97], [4.56, 4.96, 6.92], [2.28, 0.13, 6.64], [0.0, 0.0, 9.14], [2.28, 1.58, 9.16], [4.56, 3.2, 9.15], [2.28, 3.22, 11.43], [0.0, 4.84, 11.43], [2.28, 0.0, 11.43], [4.56, 0.0, 13.71], [2.28, 1.61, 13.71], [0.0, 3.22, 13.71], [2.28, 3.22, 15.99], [4.56, 4.84, 15.99], [2.28, 0.0, 15.99], [0.0, 0.0, 18.28], [2.28, 1.61, 18.28], [4.56, 3.22, 18.28], [2.28, 3.22, 20.56], [0.0, 4.84, 20.56], [2.28, 0.0, 20.56], [0.0, 0.0, 22.84], [2.28, 1.61, 22.84], [0.0, 3.22, 22.84], [2.28, 3.22, 25.13], [-0.0, 4.83, 25.11], [2.28, 6.42, 25.08], [-0.0, 6.44, 27.35], [2.28, 1.6, 27.33], [-0.0, 3.2, 27.4], [4.55, 5.18, 50.27], [2.27, 6.42, 51.01], [2.28, 1.49, 48.8], [4.56, 3.03, 48.73], [4.56, 4.75, 46.62], [2.28, 6.32, 46.62], [2.27, 1.52, 44.49], [4.55, 3.08, 44.49], [4.56, 4.75, 42.37], [2.27, 6.31, 42.37], [2.27, 1.52, 40.24], [4.55, 3.08, 40.24], [4.56, 4.75, 38.12], [2.27, 6.31, 38.12], [2.27, 1.52, 35.99], [4.55, 3.08, 35.99], [4.55, 4.76, 33.88], [2.27, 6.31, 33.85], [2.28, 1.53, 31.72], [4.56, 3.06, 31.79], [4.56, 4.66, 29.67], [2.28, 6.36, 29.59]], "largest_force_eV_per_A": 0.021}, "run_times": ["structure search with the learned potential PET-MAD and D3 (52 atoms): 115 s on 16 vCPUs (AMD EPYC).", "r²SCAN+rVV10 potentials and edges of a bulk crystal in our DFT code, 2 runs (2 to 3 atoms): 4 to 8 s each on 16 vCPUs (AMD EPYC).", "HSE06 band edges of a bulk crystal in our DFT code, 2 runs (2 to 3 atoms): 10 to 15 s each on 16 vCPUs (AMD EPYC).", "r²SCAN+rVV10 relaxation of a slab in our DFT code, 3 runs (22 to 52 atoms): 31 to 82 s each on 16 vCPUs (AMD EPYC).", "r²SCAN+rVV10 single point of a slab in our DFT code, 3 runs (22 to 52 atoms): 21 to 127 s each on 16 vCPUs (AMD EPYC, Intel Xeon)."]}